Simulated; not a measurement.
{"series": "Reactions with HCOOH in the gas: protolysis, by its H–HCOO, at a precursor's CH3CH(CH3)O", "what_changes": "the precursor, which may be a fragment of one or the product of its earlier exchanges, and may never have been made", "about": "These values are gathered from the members' own records, and the series may have further members that aren't given here. A pair of members is compared in the methods that have both. The methods disagree on it if two put it in opposite orders, each by more than any stated margin, and it's otherwise too close to tell if one is within that margin. Signs are counted likewise. A percentage is null where the mean size is within the margin. Agreement between methods doesn't show that they're right.", "quantities": [{"quantity": "the reaction's enthalpy at 298 K, in kJ/mol", "methods_and_checks": ["Single points in def2-TZVPD in PySCF, on ωB97X-D3(BJ) structures (or in a few cases ωB97X-V's) that the learned potential OrbMol-v2 proposed, with harmonic thermal terms. Each is one reaction of free molecules in the gas, which was listed by rule, and the pair may react faster in another way. Against measurements on small molecules, ωB97M-V missed three of our five marks. Its reaction enthalpies are off by 7 kJ/mol on average (8%) in 27 cases with no transition metal, which passed, and by 20 (24%) in 14 with one, which missed. Its 16 rates of abstraction are off threefold on average, which passed. Its 12 other rates are off twentyfold, and their changes between like cases by 106%, which missed. The worst are its only two of transition metals: Ti(NMe2)4 with NH3 is ten million times too slow, for no known reason, and Fe(CO)4 with H2, which changes spin, 20,000 times too fast. Its 20 activation energies are off by 7 kJ/mol (42%), which missed. In that order CCSD(T), which lacks that Ti case, is off by 6%, 16%, elevenfold, eightfold and 21%. Four more cases have no calculated rate. Nearly all the rates are of silanes and germanes, and none is of Mo, W, Ru, Rh or Ir, nor of an exchange between centres, a silylation, an addition to an oxo or a transfer of O."], "members": [{"member": "Al(CH3CH(CH3)O)(CH3)2 + HCOOH → Al(HCOO)(CH3)2 + CH3CH(CH3)OH", "ωB97M-V": -66.9, "PW6B95-D3(BJ)": -68.5, "PBE0-D3(BJ)": -66.6, "r²SCAN-D4": -68.6}, {"member": "Ti(CH3CH(CH3)O)4 + HCOOH → Ti(CH3CH(CH3)O)3(HCOO) + CH3CH(CH3)OH", "note": "Its own record has doubts.", "ωB97M-V": -6.8, "PW6B95-D3(BJ)": -5.3, "PBE0-D3(BJ)": -2.8, "r²SCAN-D4": -9.0}], "agreement": {"margin": 4.0, "all methods": {"on_each_member's_sign": {"agree": 1, "disagree": 0, "too_close_to_tell": 1}, "on_each_pair's_order": {"agree": 1, "disagree": 0}}, "PW6B95-D3(BJ) against ωB97M-V": {"on_each_member's_sign": {"agree": 2, "disagree": 0}, "on_each_pair's_order": {"agree": 1, "disagree": 0}, "mean_difference": -0.05, "mean_absolute_difference_as_percent_of_the_mean_size": 4.2, "mean_absolute_difference_in_changes_between_members_as_percent_of_their_mean_size": 5.2}, "PBE0-D3(BJ) against ωB97M-V": {"on_each_member's_sign": {"agree": 1, "disagree": 0, "too_close_to_tell": 1}, "on_each_pair's_order": {"agree": 1, "disagree": 0}, "mean_difference": 2.15, "mean_absolute_difference_as_percent_of_the_mean_size": 5.8, "mean_absolute_difference_in_changes_between_members_as_percent_of_their_mean_size": 6.2}, "r²SCAN-D4 against ωB97M-V": {"on_each_member's_sign": {"agree": 2, "disagree": 0}, "on_each_pair's_order": {"agree": 1, "disagree": 0}, "mean_difference": -1.95, "mean_absolute_difference_as_percent_of_the_mean_size": 5.3, "mean_absolute_difference_in_changes_between_members_as_percent_of_their_mean_size": 0.8}}}]}